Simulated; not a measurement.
{"series": "Adsorption of SiH4 on bare HfO₂", "what_changes": "its form and face", "about": "These values are gathered from the members' own records, and the series may have further members that aren't given here. A pair of members is compared in the methods that have both. The methods disagree on it if two put it in opposite orders, each by more than any stated margin, and it's otherwise too close to tell if one is within that margin. Signs are counted likewise. A percentage is null where the mean size is within the margin. Agreement between methods doesn't show that they're right.", "quantities": [{"quantity": "adsorption energy, in eV", "methods_and_checks": ["Plane-wave PAW DFT, with one adsorbate in a periodic slab's cell. A learned potential proposed the poses, r²SCAN+rVV10 relaxed the best, and the other functionals took its lowest structure, which they relaxed again on metals and left as it was elsewhere, so another form may be lower in them. Each value is for the lowest structure found in which the adsorbate stays whole, counted from the clean slab and the free adsorbate, and is negative for binding. A member that reacted in every start, or in effect in its lowest structure, is missing. Reactions weren't searched for and no barrier was calculated, so a member with no remark on a lower product may be only metastable too. Members can also differ in their cell, as each one's coverage shows, and unlike surfaces in their slab's thickness and in how fully they're ended."], "members": [{"member": "bare monoclinic HfO₂(-111)", "note": "0.8 per nm²; Si bonded to the surface's O at 1.73 Å; the search also met a lower product of a reaction, at -0.92 eV in r²SCAN+rVV10; its class is unchecked against measurements", "r²SCAN+rVV10": -0.8, "rev-vdW-DF2": -0.51, "RPBE-D3": -0.36, "HSE06-D3": -0.94, "ωB97M-V": -0.79}, {"member": "bare monoclinic HfO₂(001)", "note": "0.9 per nm²; Si bonded to the surface's O at 1.68 Å, with 1 Hf–O bond of the slab opened; counted from a metastable form of the clean slab; the search also met a lower product of a reaction, at -1.99 eV in r²SCAN+rVV10; its class is unchecked against measurements", "r²SCAN+rVV10": -1.62, "rev-vdW-DF2": -1.21, "RPBE-D3": -0.99, "HSE06-D3": -1.75, "ωB97M-V": -1.51}, {"member": "bare amorphous HfO₂", "note": "0.8 per nm²; H bonded to the surface's Hf at 1.94 Å; the search also met a lower product of a reaction, at -1.50 eV in r²SCAN+rVV10; its class is unchecked against measurements", "r²SCAN+rVV10": -0.87, "rev-vdW-DF2": -0.56, "RPBE-D3": -0.4, "HSE06-D3": -1.04, "ωB97M-V": -0.87}], "agreement": {"margin": 0.05, "all methods": {"on_each_member's_sign": {"agree": 3, "disagree": 0}, "on_each_pair's_order": {"agree": 2, "disagree": 0, "too_close_to_tell": 1}}, "rev-vdW-DF2 against r²SCAN+rVV10": {"on_each_member's_sign": {"agree": 3, "disagree": 0}, "on_each_pair's_order": {"agree": 2, "disagree": 0, "too_close_to_tell": 1}, "mean_difference": 0.337, "mean_absolute_difference_as_percent_of_the_mean_size": 30.7, "mean_absolute_difference_in_changes_between_members_as_percent_of_their_mean_size": 14.6}, "RPBE-D3 against r²SCAN+rVV10": {"on_each_member's_sign": {"agree": 3, "disagree": 0}, "on_each_pair's_order": {"agree": 2, "disagree": 0, "too_close_to_tell": 1}, "mean_difference": 0.513, "mean_absolute_difference_as_percent_of_the_mean_size": 46.8, "mean_absolute_difference_in_changes_between_members_as_percent_of_their_mean_size": 23.2}, "HSE06-D3 against r²SCAN+rVV10": {"on_each_member's_sign": {"agree": 3, "disagree": 0}, "on_each_pair's_order": {"agree": 3, "disagree": 0}, "mean_difference": -0.147, "mean_absolute_difference_as_percent_of_the_mean_size": 13.4, "mean_absolute_difference_in_changes_between_members_as_percent_of_their_mean_size": 4.9}, "ωB97M-V against r²SCAN+rVV10": {"on_each_member's_sign": {"agree": 3, "disagree": 0}, "on_each_pair's_order": {"agree": 3, "disagree": 0}, "mean_difference": 0.04, "mean_absolute_difference_as_percent_of_the_mean_size": 3.6, "mean_absolute_difference_in_changes_between_members_as_percent_of_their_mean_size": 13.4}}}]}